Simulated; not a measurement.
{"formula": "Y5AuSb2", "space_group": "Pnma", "property": "magnetic ground state among collinear orders", "method": {"name": "r²SCAN+rVV10", "program": "dft", "known_error": "On metals with no moment on V to Ni or in an f shell in our tests, it told rightly whether a magnet has a net moment or is an antiferromagnet in 4 of 7, gave moments to 7 of 18 that have no magnetic order, and made weak magnets' moments several times too large. Its competing phases and elements may have used any of our builds. Put on one zero, their energies agreed within 0.13 meV per atom in nine of ten, but about one magnetic run in fifty ended in another state."}, "notes": ["The moments are spins alone, and a site's is that within a sphere whose radius is about 0.4 of its atom's shortest bond.", "A label such as Y1 counts that element's sites, in the structure's order.", "The values with spin–orbit coupling rest on a further run, with no atom moved and the spins started along c. All the others leave it out.", "The polarisation is averaged over about 0.1 eV."], "caution": "Some of these results are doubtful; see the notes after them.", "values": {"magnetic_order": "ferromagnetic", "kind_of_order_is_decided_in_this_method": false, "net_moment_μB_per_formula_unit": 1.22, "magnetisation_T": 0.065, "site_moments_μB": {"Y1": 0.12, "Y2": 0.06, "Y3": 0.07, "Y4": 0.1}, "spin_polarisation_at_fermi_level_percent": 1, "with_spin_orbit": {"net_spin_moment_μB_per_formula_unit": 1.03}, "without_it_on_the_same_k_points": {"net_spin_moment_μB_per_formula_unit": 1.12}, "list_of_orders": [{"order": "parallel spins", "energy_meV_per_magnetic_atom": 0}, {"order": "no moments", "energy_meV_per_magnetic_atom": 3.7}]}, "structure": {"cell": {"a": 12.16, "b": 8.992, "c": 8.029}, "sites": [["Y", "4c", 0.0014, 0.25, 0.0394], ["Y", "4c", 0.2167, 0.25, 0.3305], ["Y", "4c", 0.2986, 0.25, 0.8587], ["Y", "8d", 0.0702, 0.0487, 0.6851], ["Au", "4c", 0.4833, 0.25, 0.0866], ["Sb", "8d", 0.1738, 0.5076, 0.0628]], "relaxed_in": "r²SCAN+rVV10", "starting_structure": "a guess, made by putting other elements into another crystal's structure, and relaxing or resizing it with learned potentials"}, "ground_state": {"method": "r²SCAN+rVV10", "program": "dft", "energy_above_hull_meV_per_atom": 2}, "notes_on_the_results": {"notes": ["By their coarse meshes of k-points, the list's energies can be several meV off.", "The magnetic order is undecided, since the lowest states are too close to rank with confidence. One of them has no moments, and the values are for another. DFT often gives a metal weak moments that the real one lacks, so this one's may not be real.", "No state is clearly lower than this one, of those found from nine collinear starts. The list's distances and energies, per magnetic atom, are from rougher runs with fewer k-points, on the structure relaxed from parallel spins. With the two compared states relaxed and with the full k-points, the best other state lies 3.5 meV per magnetic atom higher. One rougher run, whose opposed spins are slight within the atomic spheres, ended 0.5 meV per magnetic atom above parallel spins, and isn't counted among the other states. The atoms that count as magnetic here are 4/5 of the Y."]}}